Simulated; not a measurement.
{"property": "migration barrier, by several methods", "host": "C", "host_structure": "diamond-cubic", "defect": "interstitial Be", "charge": 2, "unpaired_electrons": 0, "definition": "The highest point of the lowest path that was found on which the guest can travel without end in at least one direction, counted from the defect's lowest form (a form is a relaxed local minimum), at a fixed charge and spin. As for diffusion in equilibrium, the path needn't pass through that form, though a guest that starts there has to get out of it first. The guest may take a host atom's site while that atom stays beside it (within 3.3 Å for the lowest form, unless the path has a lower one, and about 4.7 Å on the way, or 0.3 Å more in the larger cell). It leaves out the energy to form the defect, and any trapping at others. That path is r²SCAN's, for travel in all three dimensions. Only this charge was tried. It needn't be the stable one at a given Fermi level.", "in_every_method": "The structures are r²SCAN's, in fixed supercells on the host's r²SCAN lattice, and the other methods' values are at those. A method shares the doubts of those that it builds on. There is no zero-point, thermal or spin–orbit term, and the two functionals have no added dispersion term. The values are for supercells with no spin polarisation, and a state with opposite moments on two parts of the defect can be lower. A charged cell has a uniform background, and no correction, which would nearly cancel in a barrier.", "check_against_measurements": "The measured barriers were of guests and vacancies, mostly in silicon, all under 2.1 eV, and none of a halogen. RPA+ and CCSD(T) came no nearer than r²SCAN. The search can miss a lower form or path, which no later method would mend, and a measured barrier can include trapping or be along a harder direction.", "methods": [{"method": "r²SCAN", "program": "dft", "how": "Plane-wave PAW DFT, on the host's r²SCAN lattice, with the supercell fixed and all atoms free. Forms were relaxed from many starts and joined by climbing-image elastic bands, in r²SCAN at 420 eV, in 128 sites with one mean-value k-point. The search then went on from its low forms and hops in 432 sites with the Γ point. In all it took 48 relaxations and 20 bands in r²SCAN. r²SCAN's barrier is from single points on the deciding structures, at 520 eV with one mean-value k-point. Those runs were made earlier, and aren't among the times below.", "known_error": "It missed 20 measured barriers in covalent semiconductors by 0.11 eV on average (at worst 0.75 too low).", "barrier_eV": 1.35}, {"method": "HSE06", "program": "dft", "how": "r²SCAN's value, plus the change from r²SCAN to HSE06 in self-consistent single points, in 128 sites at 520 eV with one mean-value k-point.", "known_error": "It missed 20 measured barriers in covalent semiconductors by 0.14 eV on average (at worst 0.76 too low).", "barrier_eV": 1.41}, {"method": "RPA+ on r²SCAN's orbitals", "program": "dft", "how": "r²SCAN's value, plus the change from r²SCAN to exact exchange with random-phase correlation and a local short-range correction, evaluated once on r²SCAN's orbitals. That is for the whole cell of 128 sites at 500 eV, without the cores' correlation, at the one k-point (½, ½, 0).", "known_error": "It missed 19 measured barriers in covalent semiconductors by 0.11 eV on average (at worst 0.78 too low). Another k-point moved its change by up to 0.24 eV in a test with a small gap, and by 0.03 or less in four others.", "barrier_eV": 1.4, "each_run_with_its_scf": ["16.2 minutes on 32 vCPUs, with 23 GiB", "16.3 minutes on 32 vCPUs, with 23 GiB"]}, {"method": "RPA+ on HSE06's orbitals", "program": "dft", "how": "HSE06's value, plus the change from HSE06 to exact exchange with random-phase correlation and a local short-range correction, evaluated once on HSE06's orbitals. That is for the whole cell of 128 sites at 500 eV, without the cores' correlation, at the one k-point (½, ½, 0).", "known_error": "It missed 20 measured barriers in covalent semiconductors by 0.11 eV on average (at worst 0.77 too low). Other k-points moved its change by up to 0.05 eV in five hops in Si and Ge.", "barrier_eV": 1.4, "each_run_with_its_scf": ["21.7 minutes on 32 vCPUs, with 29 GiB", "20.2 minutes on 32 vCPUs, with 29 GiB"]}, {"method": "CCSD(T) embedded in RPA+", "program": "dft", "how": "The value in RPA+ on HSE06's orbitals, plus the change when coupled cluster with singles, doubles and perturbative triples replaces it for 56 electrons on and around 1 Be and 10 C, in the same cell and at the same k-point. It keeps about 8 to 11 virtual natural orbitals for each occupied one, with an MP2 correction for more. The rest of the crystal stays in RPA+.", "known_error": "It missed 20 measured barriers in covalent semiconductors by 0.11 eV on average (at worst 0.73 too low). A larger region or more virtual orbitals moved it by up to 0.03 eV in five simple closed-shell hops.", "barrier_eV": 1.41, "each_run_with_its_scf_and_rpa": ["49.5 minutes on 32 vCPUs, with 32 GiB", "40.7 minutes on 32 vCPUs, with 31 GiB"]}], "warnings_in_those_runs": {"correlation_precision": "With these settings, the correlated method runs partly below double precision."}, "structures": {"about": "r²SCAN's places in the smaller cell, in Å, of the atoms near the change, at the minimum and then at the saddle, where like atoms are paired by nearness. The saddle needn't lie beside the minimum, so the arrows needn't show a single hop, and an atom's periodic image may be nearer to the guest than the place that is shown. A star marks CCSD(T)'s region.", "unit_cell_ang": [[3.56, 0.0, 0.0], [0.0, 3.56, 0.0], [0.0, 0.0, 3.56]], "supercell_ang": [[0.0, 7.12, 7.12], [7.12, 0.0, 7.12], [7.12, 7.12, 0.0]], "atoms": ["Be* 0.00 0.00 0.00 → -0.44 -0.44 0.44", "C* 0.94 -0.93 0.94 → 1.01 -0.91 0.92", "C* 0.00 -1.84 0.00 → 0.03 -1.89 -0.03", "C* -0.93 0.94 0.94 → -0.92 1.01 0.92", "C* -1.84 0.00 0.00 → -1.90 0.03 -0.03", "C* -0.94 -0.93 -0.94 → -0.92 -0.92 -1.01", "C* 0.00 0.00 1.84 → 0.03 0.04 1.90", "C* 0.94 0.94 -0.93 → 0.89 0.89 -0.89", "C* 0.00 0.00 -1.84 → 0.00 0.00 -1.81", "C* 1.84 0.00 0.00 → 1.81 0.01 0.00", "C* 0.00 1.85 0.00 → 0.00 1.82 0.00", "C -1.78 -1.78 1.78 → -1.78 -1.77 1.78", "C -0.90 -2.68 0.90 → -0.89 -2.70 0.89", "C -2.69 -0.89 0.90 → -2.70 -0.89 0.89", "C -0.90 -0.89 2.69 → -0.89 -0.89 2.70", "C 0.90 -2.68 -0.90 → 0.92 -2.70 -0.91", "C 1.80 -1.80 1.80 → 1.81 -1.80 1.80", "C -2.69 0.90 -0.90 → -2.70 0.92 -0.91", "C -1.80 1.80 1.80 → -1.81 1.82 1.80", "C -1.80 -1.80 -1.80 → -1.81 -1.80 -1.82", "C 0.90 0.90 2.69 → 0.92 0.92 2.70", "C 0.90 -0.89 -2.69 → 0.90 -0.89 -2.68", "C 2.69 -0.89 -0.90 → 2.68 -0.89 -0.89", "C -0.90 0.90 -2.69 → -0.90 0.90 -2.68", "C 2.69 0.90 0.90 → 2.68 0.90 0.90", "C -0.90 2.69 -0.90 → -0.90 2.69 -0.89", "C 0.90 2.69 0.90 → 0.90 2.69 0.90", "C 1.78 -1.78 -1.78 → 1.79 -1.78 -1.79", "C -1.78 1.79 -1.78 → -1.78 1.79 -1.79", "C 1.78 1.79 1.78 → 1.79 1.79 1.78", "C 1.80 1.80 -1.80 → 1.78 1.78 -1.78"]}, "run_times": ["r²SCAN single point, in the DFT code, 2 runs (129 atoms): 8 s each on 16 vCPUs (AMD EPYC).", "HSE06 single point, in the DFT code, 2 runs (129 atoms): 24 to 27 s each on 16 vCPUs (AMD EPYC).", "RPA+ single point on r²SCAN's orbitals, in the DFT code, 2 runs (129 atoms): 976 to 980 s each on 32 vCPUs (AMD EPYC).", "RPA+ single point on HSE06's orbitals, in the DFT code, 2 runs (129 atoms): 1,215 to 1,302 s each on 32 vCPUs (AMD EPYC).", "CCSD(T) within RPA+ single point on HSE06's orbitals, in the DFT code, 2 runs (129 atoms): 2,442 to 2,969 s each on 32 vCPUs (AMD EPYC)."]}